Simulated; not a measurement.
{"formula": "Sr5Sn3F", "space_group": "I4/mcm", "property": "magnetic ground state among collinear orders", "method": {"name": "r²SCAN", "program": "dft", "known_error": "On metals with no moment on V to Ni or in an f shell in our tests, it told rightly whether a magnet has a net moment or is an antiferromagnet in 4 of 7, gave moments to 7 of 18 that have no magnetic order, and made weak magnets' moments several times too large. Its competing phases and elements may have used any of our builds. Put on one zero, their energies agreed within 0.13 meV per atom in nine of ten, but about one magnetic run in fifty ended in another state."}, "notes": ["The moments are spins alone, and a site's is that within a sphere whose radius is about 0.4 of its atom's shortest bond.", "A label such as Sr1 counts that element's sites, in the structure's order.", "The values with spin–orbit coupling rest on a further run, with no atom moved and the spins started along c. All the others leave it out."], "caution": "Some of these results are doubtful; see the notes after them.", "values": {"magnetic_order": "ferromagnetic", "kind_of_order_is_decided_in_this_method": false, "net_moment_μB_per_formula_unit": 0.88, "magnetisation_T": 0.035, "site_moments_μB": {"Sr1": 0.07, "Sn1": 0.08, "Sn2": 0.09}, "spin_polarisation_at_fermi_level_percent": -43, "with_spin_orbit": {"net_spin_moment_μB_per_formula_unit": 0.8}, "without_it_on_the_same_k_points": {"net_spin_moment_μB_per_formula_unit": 0.87}, "list_of_orders": [{"order": "parallel spins", "energy_meV_per_magnetic_atom": 0}, {"order": "no moments", "energy_meV_per_magnetic_atom": 8.9}]}, "structure": {"cell": {"a": 8.583, "c": 16.093}, "sites": [["Sr", "4c", 0, 0, 0], ["Sr", "16l", 0.1614, 0.6614, 0.1524], ["Sn", "4a", 0, 0, 0.25], ["Sn", "8h", 0.3795, 0.8795, 0], ["F", "4b", 0, 0.5, 0.25]], "relaxed_in": "r²SCAN", "starting_structure": "a guess, made by putting other elements into another crystal's structure, and relaxing or resizing it with learned potentials"}, "ground_state": {"method": "r²SCAN", "program": "dft", "energy_above_hull_meV_per_atom": 0}, "notes_on_the_results": {"notes": ["By their coarse meshes of k-points, the list's energies can be several meV off.", "The polarisation is averaged over about 0.1 eV, and is negative since it favours the minority spin.", "The magnetic order is undecided, since a rougher run with opposed spins, which are slight within the atomic spheres, ended near or below parallel spins and wasn't followed up. The values are for the lowest of the other states. DFT often gives a metal weak moments that the real one lacks, so this one's may not be real.", "No state is clearly lower than this one, of those found from seven collinear starts. The list's distances and energies, per magnetic atom, are from rougher runs with fewer k-points, on the structure relaxed from parallel spins. With the full k-points, and relaxed only where that promised a gain, the best other state lies 8.2 meV per magnetic atom higher. One rougher run, whose opposed spins are slight within the atomic spheres, ended 3.1 meV per magnetic atom above parallel spins, and isn't counted among the other states. So parallel spins may lead by less or not at all. The atoms that count as magnetic here are 1/5 of the Sr and all of the Sn.", "It isn't a half-metal: the majority spin has a gap of 0.99 eV, but the Fermi level lies 0.08 eV below it."]}}